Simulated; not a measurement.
{"material": "amorphous Al₄₆Si₃₂Sr₂₂ oxide", "family": "silicate, aluminate and oxynitride glasses", "design": {"Al": 46, "Mg": 0, "Sr": 22, "La": 0, "Y": 0, "Sc": 0, "Ta": 0, "Ti": 0, "nitrogen": 0}, "nominal_atomic_percent": {"Al": 18.04, "Si": 12.55, "Sr": 8.63, "O": 60.78}, "method": "One small cell of this glass, which a learned potential quenched from the melt. r²SCAN in the DFT code relaxed the atoms without spin, in a cell whose volume the potential had set, and HSE06 was run on the result. A gap lies between a cell's highest filled and lowest empty levels at Γ, so tail and defect states count. The formation energy is from the elements' crystals and O₂ and N₂ molecules, with no correction. The quench is many orders of magnitude faster than any real melt's, and the glass has no hydrogen or pores, so a deposited film may be denser or lighter. This composition may crystallise or unmix when it is really melted.", "check_against_measurements": "None of these values has been checked against measurements.", "atoms_in_the_cell": {"Al": 14, "O": 48, "Si": 10, "Sr": 7}, "shows_crystalline_order": false, "formation_energy_ev_per_atom": -3.134, "r2scan_gap_ev": 4.521, "hse06_gap_ev": 5.585, "relaxation": {"converged": true, "steps": 6, "energy_change_ev": -0.057, "largest_force_left_ev_per_angstrom": 0.048}, "structure_from_the_learned_potential": {"cubic_cell_side_angstrom": 10.364, "positions_angstrom": {"Al": [[6.872, 4.296, 5.57], [2.978, 7.515, 2.462], [0.311, 0.022, 5.52], [8.847, 2.226, 4.201], [1.217, 3.746, 7.11], [1.485, 2.556, 4.159], [8.829, 3.405, 8.595], [1.499, 0.615, 8.196], [4.665, 5.327, 0.976], [6.096, 5.507, 8.466], [1.394, 6.749, 8.049], [8.39, 4.696, 0.414], [3.3, 0.935, 5.856], [8.752, 0.573, 7.19]], "O": [[1.985, 7.074, 3.89], [3.964, 2.561, 6.032], [6.075, 6.01, 1.664], [1.383, 10.279, 9.79], [3.041, 2.875, 3.377], [1.893, 7.424, 6.485], [7.37, 0.364, 1.479], [2.458, 8.711, 1.339], [6.42, 9.745, 3.676], [8.722, 6.379, 0.362], [2.932, 0.145, 7.352], [2.604, 1.947, 1.007], [6.124, 4.787, 4.068], [0.147, 8.225, 0.376], [9.602, 3.575, 10.163], [8.245, 8.597, 9.629], [7.905, 4.284, 2.023], [1.928, 5.101, 7.936], [5.453, 7.973, 5.473], [9.8, 4.117, 7.237], [10.056, 6.965, 8.425], [10.228, 6.2, 5.38], [10.359, 2.216, 3.297], [4.621, 3.57, 1.242], [7.847, 6.713, 3.335], [1.393, 3.799, 5.383], [3.303, 5.913, 1.869], [6.627, 2.717, 6.337], [0.141, 8.761, 4.932], [0.099, 0.003, 7.292], [8.692, 3.855, 4.89], [4.156, 10.168, 4.918], [5.813, 9.519, 9.165], [4.479, 8.207, 3.032], [7.431, 4.448, 9.157], [4.879, 2.601, 8.518], [7.863, 5.585, 6.339], [7.275, 1.92, 3.606], [1.393, 2.362, 8.151], [6.538, 7.203, 8.112], [4.773, 5.528, 9.605], [8.408, 1.739, 8.407], [2.259, 7.824, 9.153], [1.686, 1.015, 5.058], [7.711, 9.524, 7.266], [5.383, 4.724, 6.919], [4.996, 1.26, 2.291], [9.14, 0.964, 5.456]], "Si": [[1.01, 7.39, 5.121], [7.051, 5.411, 2.842], [1.637, 8.764, 10.345], [9.305, 4.982, 5.905], [7.033, 8.708, 8.527], [3.788, 2.369, 2.001], [9.436, 7.472, 9.814], [6.518, 0.799, 2.778], [5.049, 8.995, 4.312], [5.178, 3.022, 7.018]], "Sr": [[6.323, 1.414, 9.938], [0.176, 1.572, 0.913], [2.999, 3.634, 9.589], [4.13, 8.431, 7.529], [3.611, 5.05, 4.522], [7.895, 7.875, 5.39], [7.001, 8.246, 1.561]]}}, "structure_relaxed_by_dft": {"cubic_cell_side_angstrom": 10.364, "positions_angstrom": {"Al": [[6.871, 4.291, 5.554], [2.959, 7.528, 2.461], [0.326, 0.016, 5.534], [8.847, 2.22, 4.201], [1.218, 3.739, 7.114], [1.472, 2.542, 4.167], [8.833, 3.405, 8.608], [1.524, 0.612, 8.2], [4.669, 5.348, 0.98], [6.11, 5.497, 8.463], [1.384, 6.748, 8.05], [8.408, 4.704, 0.419], [3.312, 0.94, 5.864], [8.757, 0.568, 7.2]], "O": [[1.97, 7.069, 3.896], [3.965, 2.576, 6.032], [6.081, 6.021, 1.667], [1.387, 10.278, 9.791], [3.009, 2.879, 3.363], [1.88, 7.44, 6.489], [7.335, 0.364, 1.466], [2.452, 8.739, 1.341], [6.399, 9.747, 3.667], [8.702, 6.393, 0.366], [2.968, 0.151, 7.375], [2.621, 1.942, 0.983], [6.135, 4.783, 4.048], [0.15, 8.218, 0.381], [9.62, 3.578, 10.171], [8.257, 8.621, 9.627], [7.918, 4.289, 2.023], [1.912, 5.095, 7.948], [5.465, 7.997, 5.491], [9.797, 4.11, 7.238], [10.052, 6.949, 8.437], [10.224, 6.191, 5.393], [10.357, 2.189, 3.286], [4.592, 3.594, 1.259], [7.857, 6.722, 3.334], [1.385, 3.793, 5.383], [3.295, 5.934, 1.854], [6.626, 2.711, 6.321], [0.135, 8.758, 4.928], [0.113, 10.354, 7.303], [8.7, 3.853, 4.884], [4.125, 10.16, 4.909], [5.815, 9.489, 9.156], [4.465, 8.184, 3.053], [7.448, 4.45, 9.161], [4.899, 2.614, 8.499], [7.858, 5.575, 6.329], [7.281, 1.909, 3.601], [1.398, 2.359, 8.159], [6.56, 7.198, 8.128], [4.786, 5.518, 9.604], [8.41, 1.735, 8.42], [2.253, 7.812, 9.168], [1.687, 1.025, 5.09], [7.708, 9.522, 7.263], [5.398, 4.731, 6.904], [4.986, 1.278, 2.301], [9.151, 0.954, 5.458]], "Si": [[0.998, 7.387, 5.13], [7.065, 5.423, 2.829], [1.636, 8.765, 10.347], [9.3, 4.974, 5.91], [7.049, 8.7, 8.526], [3.78, 2.38, 1.999], [9.424, 7.479, 9.816], [6.505, 0.801, 2.775], [5.04, 8.997, 4.315], [5.184, 3.037, 7.004]], "Sr": [[6.272, 1.378, 9.93], [0.206, 1.585, 0.909], [3.018, 3.642, 9.586], [4.141, 8.417, 7.541], [3.618, 5.043, 4.451], [7.883, 7.872, 5.384], [6.979, 8.257, 1.554]]}}, "run_times": ["a learned potential's quench at 7 K/ps in LAMMPS, 4 melts to a run, 4 runs (398 to 400 atoms): 3,402 to 3,432 s each on 4 vCPUs (AMD EPYC).", "a learned potential's quench of 6 small cells in LAMMPS (79 atoms): 191 s on 4 vCPUs (AMD EPYC).", "r²SCAN relaxation, 6 runs (77 to 79 atoms): 32 to 51 s each on 16 vCPUs (Intel Xeon).", "r²SCAN single point, 6 runs (77 to 79 atoms): 7 to 16 s each on 16 vCPUs (Intel Xeon).", "HSE06 single point, 6 runs (77 to 79 atoms): 16 to 47 s each on 16 vCPUs (Intel Xeon)."]}